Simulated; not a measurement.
{"series": "Thermal ALD from TiI4 and SiCl4 and then H2", "what_changes": "the film or its face", "about": "These values are gathered from the members' own records, and the series may have further members that aren't given here. A pair of members is compared in the methods that have both. The methods disagree on it if two put it in opposite orders, each by more than any stated margin, and it's otherwise too close to tell if one is within that margin. Signs are counted likewise. A percentage is null where the mean size is within the margin. Agreement between methods doesn't show that they're right.", "quantities": [{"quantity": "the lowest temperature at which the film grows, limited or not, in K", "methods_and_checks": ["Our own mean-field simulations of thermal ALD on one face of the film, every 25 °C from 50 to 650 °C, with rate constants from plane-wave DFT: rev-vdW-DF2's structures and vibrations, and each functional's single points. Doses are 10 Pa of the precursor for 2 s and 100 Pa of each co-reactant for 10 s. optB88-vdW is close kin to rev-vdW-DF2, and RPBE has no dispersion, which can give a molecule a false barrier to landing. The model has only the film's own surface and buries free carbon only where a quantity says so, so it can miss the decomposition that ends a real window. It assumes that by-products never return, so that an uphill cycle can run, that a dose of Si or B limits itself, and that just one layer of a compound film can react in a cycle, and mixes freely. It also assumes that H and a co-reactant's own species don't crowd the precursor's, though in DFT's layers they do. Many windows rest on that, so a note gives rev-vdW-DF2's value with shared crowding where it differs. Each cycle has its own list of steps, whose choice can change a carbon-bearing precursor's growth hundreds of times, and decide whether there is any. A full layer can jam, since a step's products need their whole size in it, which can give a false lack of growth. Growth can be very sensitive to those sizes: making one residue 7% smaller cut one cycle's a hundredfold, and giving fragments that differ only in H their own sizes, in place of one, moved some onsets by over 200 K, in several functionals alike. Growth counts as the film's where it's near its composition, the precursor doesn't go on depositing with its residues, and no one foreign solid stays favoured, with over one atom a nm² of its foreign elements on the face, through all the doses (in unlimited growth, the precursor's) of the last cycle, or of most of the last ones where they swing. One usually is after some dose, so a real film may be impure. Growth doesn't count as self-limited where a longer dose of the precursor, or of a co-reactant with Al or Zn, was found to raise the deposit steeply, to several layers. All four functionals put every checked deposition from a halide, a carbonyl or RuO4 too far uphill, by about half of its enthalpy's mean size, so a lack of growth, or etching, may be false even where they agree. This model missed our pass mark against published processes (70% of each outcome right, and temperatures within 50 K, better than guessing their median and 75% in order). So did an earlier version, whose cases guided its changes. It ran at its own doses, on flat faces, and is fitted to no case, but wasn't built blind to any. Growth counted, self-limited or not, at any temperature that the paper tried, unless one foreign solid stayed favoured. The figures are rev-vdW-DF2's. Its new cases are too few for a pass. Of 6 processes that grew the metal, it grew it in 3, but all of those are just old cases with one more dose. In 6 that grew an oxide or a nitride, it grew no metal, but nothing else either. For 7 precursors, its temperatures of decomposition were a mean 219 K from the published ones (42% of the absolute temperature; +162 K with its sign), or 120 K (23%; +40 K) if their carbon can become graphite, against 85 K for guessing their median. Many of the published ones are only upper bounds, and one is disputed. On the old cases, which are no test of the changes, it grew the metal in 19 of the 24 that did (RPBE in 4, and rev-vdW-DF2 in 2 if every adsorbate crowds every other), and wrongly in 3 of the 11 that didn't. It was off by 78 K (16%; +58 K) in 18 lowest reported temperatures of growth, against 47 K for guessing, and by 267 K (50%; +255 K) in 8 of decomposition, or 126 K (24%; +37 K) with graphite, against 86 K. Temperatures outside 50 to 650 °C count as those ends, and without graphite 9 of the 15 precursors didn't decompose below 650 °C. Most of the processes that grew the metal burn the ligands of Ru, Rh or Ir, and none confirms the model's growth from a chloride, or of a silicide or an aluminide. The model also missed our pass mark on published processes for Co, Cu, Ni, Pt, W and four nitrides, with no silicide or aluminide among them. They were listed beforehand, but the model was then changed after runs on closely related cycles, and a few weren't calculated. In rev-vdW-DF2 it grew the metal in 13 of 15 that did (7 if every adsorbate crowds every other, and 4 in RPBE), though two of those were only a Cu precursor's own decomposition. The count stayed at 13 until more of nitrogen's steps were added, which made it 14, but that came after these results had been seen, so the gain is no test. It grew the metal in just 2 of 12 more that had been set aside as poorer tests. It grew a conducting nitride in 2 of 10 that did, and only from 450 °C. Of 28 that gave an oxide, another nitride or nothing, it wrongly grew the conductor in 11 (4 with that crowding), and nothing in 14. With O₂ or O₃ as the only co-reactant, all 12 processes of Co, Cu, Ni and W really gave oxides, but it gave the metal in 7. It was off by a mean 122 K (23% of the absolute temperature; +89 K with its sign) in 11 lowest reported temperatures of growth, most of all on the nitrides, against 79 K for guessing their median. In 11 temperatures of decomposition, many only bounds and none on Cu or Ni, it was off by 264 K (51%; +264 K), or 135 K (26%; +84 K) with graphite, against 66 K. Those figures count as 650 °C the 2 that didn't grow below that, and the 7 that didn't decompose (1 with graphite)."], "members": [{"member": "C49-TiSi₂(021)", "note": "None up to 923 K in rev-vdW-DF2, r²SCAN+rVV10, optB88-vdW and RPBE. Up to 400 °C the film is etched as TiI3 (which is assumed to be as volatile as TiBr3) in only some functionals (400 °C in RPBE), so that may be their error."}, {"member": "C54-TiSi₂(111)", "note": "None up to 923 K in rev-vdW-DF2, r²SCAN+rVV10, optB88-vdW and RPBE. Near or below the simulated amounts of Si*, DFT's layers rebuild the face or react, so their saturation is unsure, and a real face may go on reacting."}, {"member": "C54-TiSi₂(131)", "note": "None up to 923 K in r²SCAN+rVV10, optB88-vdW and RPBE. With shared crowding, none. Up to 400 °C the film is etched as TiI3 (which is assumed to be as volatile as TiBr3) in only some functionals (400 °C in r²SCAN+rVV10; 325 to 400 °C in RPBE), so that may be their error. Whether the film grows up to 400 °C in rev-vdW-DF2 is reversed if a metal atom can join or leave the film with one halogen, as at a kink.", "rev-vdW-DF2": 698.0}, {"member": "TiSi(210)", "note": "None up to 923 K in r²SCAN+rVV10, optB88-vdW and RPBE. With shared crowding, none. TiI3 (which is assumed to be as volatile as TiBr3) leaves as fast as its vapour pressure in the model allows at 200 °C in r²SCAN+rVV10. That rate is an upper bound, and the pressure can be several powers of ten off, so any etching, onset or end of growth there is unsure. In rev-vdW-DF2 at 425 °C more of the metal goes into Ti5Si4 than into TiSi. It counts as the film because the whole deposit is within 9 at.% of its composition. Up to 400 °C the film is etched as TiI3 (which is assumed to be as volatile as TiBr3) in only some functionals (375 to 400 °C in RPBE), so that may be their error. In rev-vdW-DF2 at 375 °C a dose converts or removes nearly all of the main solid in the one layer within reach, so with a deeper reach it might go on.", "rev-vdW-DF2": 698.0}, {"member": "Ti₅Si₃(0001)", "note": "None up to 923 K in rev-vdW-DF2, r²SCAN+rVV10, optB88-vdW and RPBE. In optB88-vdW the equations couldn't be integrated at some temperatures up to 400 °C, which count as giving no growth. In rev-vdW-DF2 at 350 to 400 °C a dose converts or removes nearly all of the main solid in the one layer within reach, so with a deeper reach it might go on."}]}, {"quantity": "the width of the film's window of self-limited growth up to 400 °C, in K (25 for each temperature in it)", "methods_and_checks": ["Our own mean-field simulations of thermal ALD on one face of the film, every 25 °C from 50 to 650 °C, with rate constants from plane-wave DFT: rev-vdW-DF2's structures and vibrations, and each functional's single points. Doses are 10 Pa of the precursor for 2 s and 100 Pa of each co-reactant for 10 s. optB88-vdW is close kin to rev-vdW-DF2, and RPBE has no dispersion, which can give a molecule a false barrier to landing. The model has only the film's own surface and buries free carbon only where a quantity says so, so it can miss the decomposition that ends a real window. It assumes that by-products never return, so that an uphill cycle can run, that a dose of Si or B limits itself, and that just one layer of a compound film can react in a cycle, and mixes freely. It also assumes that H and a co-reactant's own species don't crowd the precursor's, though in DFT's layers they do. Many windows rest on that, so a note gives rev-vdW-DF2's value with shared crowding where it differs. Each cycle has its own list of steps, whose choice can change a carbon-bearing precursor's growth hundreds of times, and decide whether there is any. A full layer can jam, since a step's products need their whole size in it, which can give a false lack of growth. Growth can be very sensitive to those sizes: making one residue 7% smaller cut one cycle's a hundredfold, and giving fragments that differ only in H their own sizes, in place of one, moved some onsets by over 200 K, in several functionals alike. Growth counts as the film's where it's near its composition, the precursor doesn't go on depositing with its residues, and no one foreign solid stays favoured, with over one atom a nm² of its foreign elements on the face, through all the doses (in unlimited growth, the precursor's) of the last cycle, or of most of the last ones where they swing. One usually is after some dose, so a real film may be impure. Growth doesn't count as self-limited where a longer dose of the precursor, or of a co-reactant with Al or Zn, was found to raise the deposit steeply, to several layers. All four functionals put every checked deposition from a halide, a carbonyl or RuO4 too far uphill, by about half of its enthalpy's mean size, so a lack of growth, or etching, may be false even where they agree. This model missed our pass mark against published processes (70% of each outcome right, and temperatures within 50 K, better than guessing their median and 75% in order). So did an earlier version, whose cases guided its changes. It ran at its own doses, on flat faces, and is fitted to no case, but wasn't built blind to any. Growth counted, self-limited or not, at any temperature that the paper tried, unless one foreign solid stayed favoured. The figures are rev-vdW-DF2's. Its new cases are too few for a pass. Of 6 processes that grew the metal, it grew it in 3, but all of those are just old cases with one more dose. In 6 that grew an oxide or a nitride, it grew no metal, but nothing else either. For 7 precursors, its temperatures of decomposition were a mean 219 K from the published ones (42% of the absolute temperature; +162 K with its sign), or 120 K (23%; +40 K) if their carbon can become graphite, against 85 K for guessing their median. Many of the published ones are only upper bounds, and one is disputed. On the old cases, which are no test of the changes, it grew the metal in 19 of the 24 that did (RPBE in 4, and rev-vdW-DF2 in 2 if every adsorbate crowds every other), and wrongly in 3 of the 11 that didn't. It was off by 78 K (16%; +58 K) in 18 lowest reported temperatures of growth, against 47 K for guessing, and by 267 K (50%; +255 K) in 8 of decomposition, or 126 K (24%; +37 K) with graphite, against 86 K. Temperatures outside 50 to 650 °C count as those ends, and without graphite 9 of the 15 precursors didn't decompose below 650 °C. Most of the processes that grew the metal burn the ligands of Ru, Rh or Ir, and none confirms the model's growth from a chloride, or of a silicide or an aluminide. The model also missed our pass mark on published processes for Co, Cu, Ni, Pt, W and four nitrides, with no silicide or aluminide among them. They were listed beforehand, but the model was then changed after runs on closely related cycles, and a few weren't calculated. In rev-vdW-DF2 it grew the metal in 13 of 15 that did (7 if every adsorbate crowds every other, and 4 in RPBE), though two of those were only a Cu precursor's own decomposition. The count stayed at 13 until more of nitrogen's steps were added, which made it 14, but that came after these results had been seen, so the gain is no test. It grew the metal in just 2 of 12 more that had been set aside as poorer tests. It grew a conducting nitride in 2 of 10 that did, and only from 450 °C. Of 28 that gave an oxide, another nitride or nothing, it wrongly grew the conductor in 11 (4 with that crowding), and nothing in 14. With O₂ or O₃ as the only co-reactant, all 12 processes of Co, Cu, Ni and W really gave oxides, but it gave the metal in 7. It was off by a mean 122 K (23% of the absolute temperature; +89 K with its sign) in 11 lowest reported temperatures of growth, most of all on the nitrides, against 79 K for guessing their median. In 11 temperatures of decomposition, many only bounds and none on Cu or Ni, it was off by 264 K (51%; +264 K), or 135 K (26%; +84 K) with graphite, against 66 K. Those figures count as 650 °C the 2 that didn't grow below that, and the 7 that didn't decompose (1 with graphite)."], "members": [{"member": "C49-TiSi₂(021)", "note": "Up to 400 °C the film is etched as TiI3 (which is assumed to be as volatile as TiBr3) in only some functionals (400 °C in RPBE), so that may be their error.", "rev-vdW-DF2": 0.0, "r²SCAN+rVV10": 0.0, "optB88-vdW": 0.0, "RPBE": 0.0}, {"member": "C54-TiSi₂(111)", "note": "Near or below the simulated amounts of Si*, DFT's layers rebuild the face or react, so their saturation is unsure, and a real face may go on reacting.", "rev-vdW-DF2": 0.0, "r²SCAN+rVV10": 0.0, "optB88-vdW": 0.0, "RPBE": 0.0}, {"member": "C54-TiSi₂(131)", "note": "Up to 400 °C the film is etched as TiI3 (which is assumed to be as volatile as TiBr3) in only some functionals (400 °C in r²SCAN+rVV10; 325 to 400 °C in RPBE), so that may be their error. Whether the film grows up to 400 °C in rev-vdW-DF2 is reversed if a metal atom can join or leave the film with one halogen, as at a kink.", "rev-vdW-DF2": 0.0, "r²SCAN+rVV10": 0.0, "optB88-vdW": 0.0, "RPBE": 0.0}, {"member": "TiSi(210)", "note": "TiI3 (which is assumed to be as volatile as TiBr3) leaves as fast as its vapour pressure in the model allows at 200 °C in r²SCAN+rVV10. That rate is an upper bound, and the pressure can be several powers of ten off, so any etching, onset or end of growth there is unsure. In rev-vdW-DF2 at 425 °C more of the metal goes into Ti5Si4 than into TiSi. It counts as the film because the whole deposit is within 9 at.% of its composition. Up to 400 °C the film is etched as TiI3 (which is assumed to be as volatile as TiBr3) in only some functionals (375 to 400 °C in RPBE), so that may be their error. In rev-vdW-DF2 at 375 °C a dose converts or removes nearly all of the main solid in the one layer within reach, so with a deeper reach it might go on.", "rev-vdW-DF2": 0.0, "r²SCAN+rVV10": 0.0, "optB88-vdW": 0.0, "RPBE": 0.0}, {"member": "Ti₅Si₃(0001)", "note": "In optB88-vdW the equations couldn't be integrated at some temperatures up to 400 °C, which count as giving no growth. In rev-vdW-DF2 at 350 to 400 °C a dose converts or removes nearly all of the main solid in the one layer within reach, so with a deeper reach it might go on.", "rev-vdW-DF2": 0.0, "r²SCAN+rVV10": 0.0, "optB88-vdW": 0.0, "RPBE": 0.0}], "agreement": {"margin": 25.0, "all methods but RPBE": {"on_each_member's_sign": {"agree": 0, "disagree": 0, "too_close_to_tell": 5}, "on_each_pair's_order": {"agree": 0, "disagree": 0, "too_close_to_tell": 10}}, "all methods": {"on_each_member's_sign": {"agree": 0, "disagree": 0, "too_close_to_tell": 5}, "on_each_pair's_order": {"agree": 0, "disagree": 0, "too_close_to_tell": 10}}, "r²SCAN+rVV10 against rev-vdW-DF2": {"on_each_member's_sign": {"agree": 0, "disagree": 0, "too_close_to_tell": 5}, "on_each_pair's_order": {"agree": 0, "disagree": 0, "too_close_to_tell": 10}, "mean_difference": 0.0, "mean_absolute_difference_as_percent_of_the_mean_size": null, "mean_absolute_difference_in_changes_between_members_as_percent_of_their_mean_size": null}, "optB88-vdW against rev-vdW-DF2": {"on_each_member's_sign": {"agree": 0, "disagree": 0, "too_close_to_tell": 5}, "on_each_pair's_order": {"agree": 0, "disagree": 0, "too_close_to_tell": 10}, "mean_difference": 0.0, "mean_absolute_difference_as_percent_of_the_mean_size": null, "mean_absolute_difference_in_changes_between_members_as_percent_of_their_mean_size": null}, "RPBE against rev-vdW-DF2": {"on_each_member's_sign": {"agree": 0, "disagree": 0, "too_close_to_tell": 5}, "on_each_pair's_order": {"agree": 0, "disagree": 0, "too_close_to_tell": 10}, "mean_difference": 0.0, "mean_absolute_difference_as_percent_of_the_mean_size": null, "mean_absolute_difference_in_changes_between_members_as_percent_of_their_mean_size": null}}}]}